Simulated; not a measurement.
{"reaction": "MoO2Br2 + AlH(CH3)2 → MoH(O)2Br + Al(CH3)2Br", "what": "Exchange of ligands in the gas: Br on Mo changes places with H on the Al of AlH(CH3)2.", "about": "One reaction of two uncharged molecules in the gas. The first is a precursor for atomic layer or chemical vapour deposition, a fragment of one or the product of its earlier exchanges, and the other a co-reactant, etchant, by-product or radical that it may meet. Such reactions run where doses overlap, and are only analogues of those on a surface. The reaction was listed by rule, so the same pair may react faster in another way, and its molecules may never have been made. Each is taken as a monomer, though some, such as BH3 and many of Al's, dimerise. Formulas show which atoms are joined, and no multiple bonds.", "method": {"program": "PySCF 2.15.1, in Gaussian basis sets with density fitting. Elements beyond Kr have scalar-relativistic core potentials, and lighter ones no relativity.", "search": "The learned potential OrbMol-v2 searched each molecule's shapes, conformers and spins. It sought the path from random guesses with the bonds half made, and by drawing the free molecules together, and followed each saddle down on both sides. Isomers of one complex are taken to interconvert freely.", "structures": "The lowest few forms of each molecule and the lowest path's saddles were relaxed in ωB97X-D3(BJ), in def2-TZVP with def2-SVP on C and H. So were that path's intermediates, and the reactants' complex and the deepest one where the potential binds them by over 34 kJ/mol, in one whole spin. That functional also gave the harmonic vibrations (by finite differences), the dipoles, the Mayer bond orders and the Hirshfeld charges, whose free atoms are spherical, spin-restricted Hartree–Fock ones.", "energies": "Single points on those structures in def2-TZVPD, with no counterpoise correction. ωB97M-V is the main method, and each molecule has the spin that is lowest in it. Open shells are unrestricted, and so is a singlet saddle, pair's complex or molecule with a partly filled d shell, where ωB97X-D3(BJ) finds that lower. Those states were tested for stability only in that functional, from which the others start. The d⁰ molecules of Cr, Ru and Os were tested too, unless a doubt says otherwise, but are taken as open shells only where all four functionals prefer that by 8 kJ/mol or more, since exact exchange favours it. Other singlet molecules are restricted and untested. r²SCAN has no exact exchange, and usually puts barriers too low. Spin–orbit coupling is left out, but for the levels of free O, OH and halogen atoms, which are from separate first-order PBE0 runs in our DFT code.", "CCSD(T)": "On restricted Hartree–Fock orbitals with a frozen core, in def2-TZVPP, plus MP2's change on going to def2-QZVPP. It isn't extrapolated to a complete basis. Transition metals' outer s and p shells, and the d shells of Ga to Br and In to I, are correlated in these valence bases with no counterpoise correction, which overbinds their saddles and complexes (by up to 26 kJ/mol, or 39%, in a few tests in MP2).", "thermal_terms": "Ideal gases at 1 bar, of rigid rotors with unscaled harmonic vibrations, each in one conformer. The entropy of modes under about 100 cm⁻¹ is damped by Grimme's formula. All the methods share these terms.", "rates": "Transition-state theory from the free reactants over each saddle, with Eckart's tunnelling. That is in series with their meeting, as hard spheres 5 Å across, and with the products' parting, by detailed balance with such a meeting (or for a single product, with its falling apart at kT/h). They're forward rates, in the limit of high pressure, with any complex in a steady state. An error of 10 kJ/mol changes one eightfold at 300 °C. The shared entropies' error can be tenfold too, and isn't in the spread."}, "known_errors": ["Against measurements on small molecules, ωB97M-V missed three of our five marks. Its reaction enthalpies are off by 7 kJ/mol on average (8%) in 27 cases with no transition metal, which passed, and by 20 (24%) in 14 with one, which missed. Its 16 rates of abstraction are off threefold on average, which passed. Its 12 other rates are off twentyfold, and their changes between like cases by 106%, which missed. The worst are its only two of transition metals: Ti(NMe2)4 with NH3 is ten million times too slow, for no known reason, and Fe(CO)4 with H2, which changes spin, 20,000 times too fast. Its 20 activation energies are off by 7 kJ/mol (42%), which missed. In that order CCSD(T), which lacks that Ti case, is off by 6%, 16%, elevenfold, eightfold and 21%. Four more cases have no calculated rate. Nearly all the rates are of silanes and germanes, and none is of Mo, W, Ru, Rh or Ir, nor of an exchange between centres, a silylation, an addition to an oxo or a transfer of O.", "In 47 random cases with a rate, most of them small, a separate search from other random starts gave one over ten times higher in 1 (2%), by 300,000 times, and over ten times lower in 2.", "DFT refines only the potential's lowest saddle for a stage, unless that fails. "], "molecules": {"MoO2Br2": {"spin": "singlet", "reacting_bonds": ["Mo–Br 2.38 Å, order 1.03"], "charges_e": ["Mo +0.83"], "dipole_D": 1.25, "symmetry_number": 2}, "AlH(CH3)2": {"spin": "singlet", "reacting_bonds": ["Al–H 1.59 Å, order 0.94"], "charges_e": ["Al +0.55"], "dipole_D": 0.75, "symmetry_number": 2}, "MoH(O)2Br": {"spin": "singlet", "reacting_bonds": ["Mo–H 1.70 Å, order 0.93"], "charges_e": ["Mo +0.83"], "dipole_D": 1.61, "symmetry_number": 1}, "Al(CH3)2Br": {"spin": "singlet", "reacting_bonds": ["Al–Br 2.27 Å, order 1.12"], "charges_e": ["Al +0.55"], "dipole_D": 2.3, "symmetry_number": 2}}, "reaction_enthalpy_at_298_K_kJ_mol": {"ωB97M-V": -45.8, "PW6B95-D3(BJ)": -34.3, "PBE0-D3(BJ)": -35.1, "r²SCAN-D4": -29.7, "CCSD(T)": -35.4, "range": "16.1 kJ/mol, 45% of their mean size", "signs": "agree"}, "of_which_zero_point_kJ_mol": 3.1, "reaction_entropy_at_298_K_J_mol_K": 9.5, "ωB97M-V_reaction_free_energy_at_1_bar_kJ_mol": {"100 °C": -49.5, "200 °C": -50.6, "300 °C": -51.7, "400 °C": -52.8}, "paths": [{"whole_spin": "singlet", "tries": 64, "path": "The lowest found. A lower one may exist.", "stages": [{"no_barrier": "On the potential the free reactants can fall together into an intermediate with both the old and the new bonds with no barrier. ωB97X-D3(BJ) single points at 19 places on that approach, from +2 to -121 kJ/mol over those molecules in their lowest spins, show none over 4 kJ/mol, though one between two of them wouldn't show, and that functional and basis tend to bind more than ωB97M-V does."}, {"no_barrier": "On the potential the free products can fall together into an intermediate with both the old and the new bonds with no barrier. ωB97X-D3(BJ) single points at 22 places on that approach, from +2 to -97 kJ/mol over those molecules in their lowest spins, show none over 4 kJ/mol, though one between two of them wouldn't show, and that functional and basis tend to bind more than ωB97M-V does."}], "lowest_complexes_found": [{"what": "the products' complex", "enthalpy_over_the_free_reactants_at_298_K_kJ_mol": {"ωB97M-V": -162.1, "PW6B95-D3(BJ)": -159.0, "PBE0-D3(BJ)": -158.8, "r²SCAN-D4": -151.3, "range": "10.8 kJ/mol, 7% of their mean size", "signs": "agree"}, "entropy_at_298_K_J_mol_K": -175.8, "parting": ["Mo–Br 2.57 Å, order 0.80", "Al–H 3.99 Å, order 0.00"], "forming": ["Mo–H 1.68 Å, order 0.92", "Al–Br 2.54 Å, order 0.39"], "other_bonds_between_the_two": ["O–Al 1.82 Å, order 0.69"], "charge_on_the_first_reactants_atoms_e": -0.03}, {"what": "an intermediate with both the old and the new bonds", "enthalpy_over_the_free_reactants_at_298_K_kJ_mol": {"ωB97M-V": -98.7, "PW6B95-D3(BJ)": -101.3, "PBE0-D3(BJ)": -103.8, "r²SCAN-D4": -96.1, "range": "7.7 kJ/mol, 8% of their mean size", "signs": "agree"}, "entropy_at_298_K_J_mol_K": -171.3, "parting": ["Mo–Br 2.64 Å, order 0.62", "Al–H 1.73 Å, order 0.34"], "forming": ["Mo–H 1.80 Å, order 0.54", "Al–Br 2.41 Å, order 0.60"], "other_bonds_between_the_two": ["Mo–Al 3.13 Å, order 0.18"], "charge_on_the_first_reactants_atoms_e": -0.03}, {"what": "the reactants' complex", "enthalpy_over_the_free_reactants_at_298_K_kJ_mol": {"ωB97M-V": -77.7, "PW6B95-D3(BJ)": -87.8, "PBE0-D3(BJ)": -86.3, "r²SCAN-D4": -87.0, "range": "10.1 kJ/mol, 12% of their mean size", "signs": "agree"}, "entropy_at_298_K_J_mol_K": -182.7, "parting": ["Mo–Br 2.39 Å, order 1.12", "Al–H 1.69 Å, order 0.52"], "forming": ["Mo–H 2.06 Å, order 0.40", "Al–Br 3.93 Å, order 0.00"], "other_bonds_between_the_two": ["Mo–Al 2.85 Å, order 0.18", "O–Al 1.95 Å, order 0.48"], "charge_on_the_first_reactants_atoms_e": 0.09}]}], "rates": {"no_saddle": "The methods enter only by the reaction's free energy, so their agreement says nothing of the rate's error.", "°C": [100, 200, 300, 400], "log10_rate_constant_cm3_per_molecule_and_s": {"hard spheres": [-9.5, -9.4, -9.4, -9.4]}, "ωB97M-V_log10_chance_per_collision": [0.0, 0.0, 0.0, 0.0], "ωB97M-V_limited_at_300_°C_by": "the reactants' meeting, so this is only a ceiling, and the need to line up can make the real rate far lower"}, "run_times": ["search over shapes, conformers and spins, with the learned potential OrbMol-v2, 4 runs (5 to 10 atoms): 15 to 22 s each on 4 vCPUs (AMD EPYC, Intel Xeon).", "ωB97X-D3(BJ) relaxations and vibrations, and single points in four functionals, in PySCF, 2 runs (5 atoms): 125 to 280 s each on 8 vCPUs (AMD EPYC).", "ωB97X-D3(BJ) relaxations and vibrations, and single points in four functionals, in PySCF, 2 runs (10 atoms): 106 to 243 s each on 4 vCPUs (AMD EPYC).", "search for a reaction's path, with the learned potential OrbMol-v2 (15 atoms): 410 s on 16 vCPUs (AMD EPYC).", "ωB97X-D3(BJ) single points along a path, in PySCF, 2 runs (15 atoms): 314 to 381 s each on 16 vCPUs (AMD EPYC).", "ωB97X-D3(BJ) relaxation of a complex, its vibrations, and single points in four functionals, in PySCF, 3 runs (15 atoms): 1,237 to 1,753 s each on 16 vCPUs (AMD EPYC).", "CCSD(T) in a triple-zeta basis, and MP2 in that and a quadruple-zeta one, in PySCF, 3 runs (5 to 10 atoms): 313 to 796 s each on 8 vCPUs (AMD EPYC).", "CCSD(T) in a triple-zeta basis, and MP2 in that and a quadruple-zeta one, in PySCF (10 atoms): 158 s on 4 vCPUs (AMD EPYC)."]}